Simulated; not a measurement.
{"title": "Electromigration barriers: the Rh adatom on Rh2Si(010)", "crystal": {"formula": "Rh2Si", "structure": "space group Pnma", "space group": "Pnma (62)"}, "face": "An ideal cut, bare and relaxed, with no search for a reconstruction or segregation. It has Rh and Si outermost. Of the 5 densest lattice planes that were compared, this has the lowest r²SCAN surface energy, as the mean of a cut's two sides.", "method": "Plane-wave PAW DFT, in a periodic supercell at 0 K, from structures that a learned potential proposed.", "no_result": "The clean face's cell of 120 atoms has an unstable vibration in r²SCAN, of 0.3i THz, so at 0 K it would distort, and its defects' energies aren't given. That is with 0.25 eV of smearing and k-points up to 0.26 Å⁻¹ apart. A slight instability can be an error of those or of the functional, and warmth can steady a real one.", "run_times": ["r²SCAN relaxation of the crystal, and its stresses in each functional, in the DFT code (12 atoms): 176 s on 16 vCPUs (AMD EPYC).", "r²SCAN relaxation of the clean face in the DFT code (30 atoms): 81 s on 16 vCPUs (Intel Xeon).", "r²SCAN relaxation (120 atoms): 192 s on 16 vCPUs (Intel Xeon Platinum 8259CL).", "r²SCAN single point, with a search for lower electronic states, in the DFT code (120 atoms): 2,574 s on 16 vCPUs (Intel Xeon).", "PBEsol single point, with a search for lower electronic states, in the DFT code (120 atoms): 24 s on one H100.", "RPBE single point, with a search for lower electronic states, in the DFT code (120 atoms): 28 s on one H100.", "r²SCAN vibrations in the DFT code (120 atoms): 109 s on one H100."]}